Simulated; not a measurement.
{"formula": "La3MgAlSe7", "space_group": "P6_3", "property": "infrared spectrum", "method": {"name": "r²SCAN+rVV10, from the harmonic vibrations at Γ and the Born charges, with the response to a field in r²SCAN", "program": "dft", "known_error": "In our tests of r²SCAN on 200 measured infrared and Raman lines of 41 crystals, half of the frequencies were within 1.6% and nine in ten within 7%, soft ones worst, but no intensity was compared with a measurement."}, "notes": ["By symmetry, the optical modes are 12E2, seen in Raman spectra alone; 11A + 11E1, seen in both Raman and infrared spectra; and 12B, seen in neither.", "Only a few kinds of bond are examined in naming a mode's motion, so it may also stretch others.", "The lines are at their harmonic, transverse frequencies. Stability away from Γ wasn't calculated. Intensities are areas, averaged over directions and for a mole of the formula as it's written. A relative one has the largest as 100, and is null where symmetry forbids the line. Brackets give the direction of the field that is absorbed. Only the main shares of the kinetic energy are given.", "The remaining notes are on the crystal's structure and ground state.", "The gap in r²SCAN+rVV10 is typically 20 to 30% too narrow, by our tests."], "structure": {"cell": {"a": 10.569, "c": 6.402}, "sites": [["La", "6c", 0.1482, 0.3764, 0], ["Mg", "2a", 0, 0, 0.2935], ["Al", "2b", "1/3", "2/3", 0.4159], ["Se", "2b", "1/3", "2/3", 0.7833], ["Se", "6c", 0.0945, 0.5738, 0.2728], ["Se", "6c", 0.0965, 0.2405, 0.5509]], "relaxed_in": "r²SCAN+rVV10", "starting_structure": "a guess, made by putting other elements into another crystal's structure, and relaxing or resizing it with learned potentials"}, "values": {"infrared_active_lines": 22, "strongest_line_cm-1": 163, "its_intensity_km_per_mol": 959, "total_intensity_km_per_mol": 4065, "highest_polar_longitudinal_frequency_cm-1": 398, "lines": [{"frequency_cm-1": 41, "symmetry": "A (∥ c)", "relative_intensity": 1, "raman_active": true, "kinetic_energy": "La 64%, Se 35%"}, {"frequency_cm-1": 63, "symmetry": "E2", "relative_intensity": null, "raman_active": true, "kinetic_energy": "La 69%, Se 31%"}, {"frequency_cm-1": 66, "symmetry": "E1 (⊥ c)", "relative_intensity": 0, "raman_active": true, "kinetic_energy": "La 73%, Se 26%"}, {"frequency_cm-1": 68, "symmetry": "B", "relative_intensity": null, "raman_active": false, "kinetic_energy": "La 74%, Se 26%"}, {"frequency_cm-1": 70, "symmetry": "A (∥ c)", "relative_intensity": 12, "raman_active": true, "kinetic_energy": "Se 78%"}, {"frequency_cm-1": 71, "symmetry": "E2", "relative_intensity": null, "raman_active": true, "kinetic_energy": "La 55%, Se 41%"}, {"frequency_cm-1": 75, "symmetry": "B", "relative_intensity": null, "raman_active": false, "kinetic_energy": "La 57%, Se 37%"}, {"frequency_cm-1": 87, "symmetry": "E1 (⊥ c)", "relative_intensity": 4, "raman_active": true, "kinetic_energy": "La 46%, Se 46%"}, {"frequency_cm-1": 88, "symmetry": "E2", "relative_intensity": null, "raman_active": true, "kinetic_energy": "La 51%, Se 46%"}, {"frequency_cm-1": 93, "symmetry": "E1 (⊥ c)", "relative_intensity": 0, "raman_active": true, "kinetic_energy": "Se 68%, La 27%"}, {"frequency_cm-1": 102, "symmetry": "E1 (⊥ c)", "relative_intensity": 11, "raman_active": true, "kinetic_energy": "Se 84%"}, {"frequency_cm-1": 103, "symmetry": "E2", "relative_intensity": null, "raman_active": true, "kinetic_energy": "Se 67%, La 23%"}, {"frequency_cm-1": 110, "symmetry": "E2", "relative_intensity": null, "raman_active": true, "kinetic_energy": "Se 91%"}, {"frequency_cm-1": 114, "symmetry": "A (∥ c)", "relative_intensity": 28, "raman_active": true, "kinetic_energy": "Se 62%, La 37%"}, {"frequency_cm-1": 117, "symmetry": "B", "relative_intensity": null, "raman_active": false, "kinetic_energy": "Se 88%", "motion": "turns AlSe₄ groups"}, {"frequency_cm-1": 119, "symmetry": "E1 (⊥ c)", "relative_intensity": 48, "raman_active": true, "kinetic_energy": "Se 62%, La 36%"}, {"frequency_cm-1": 124, "symmetry": "B", "relative_intensity": null, "raman_active": false, "kinetic_energy": "La 78%, Se 21%"}, {"frequency_cm-1": 132, "symmetry": "B", "relative_intensity": null, "raman_active": false, "kinetic_energy": "Se 82%"}, {"frequency_cm-1": 132, "symmetry": "E2", "relative_intensity": null, "raman_active": true, "kinetic_energy": "Se 93%"}, {"frequency_cm-1": 133, "symmetry": "A (∥ c)", "relative_intensity": 9, "raman_active": true, "kinetic_energy": "Se 83%"}, {"frequency_cm-1": 134, "symmetry": "E1 (⊥ c)", "relative_intensity": 3, "raman_active": true, "kinetic_energy": "Se 78%, La 21%"}, {"frequency_cm-1": 136, "symmetry": "E2", "relative_intensity": null, "raman_active": true, "kinetic_energy": "Se 58%, La 41%"}, {"frequency_cm-1": 142, "symmetry": "E1 (⊥ c)", "relative_intensity": 8, "raman_active": true, "kinetic_energy": "Se 84%"}, {"frequency_cm-1": 142, "symmetry": "A (∥ c)", "relative_intensity": 0, "raman_active": true, "kinetic_energy": "Se 66%, La 33%"}, {"frequency_cm-1": 146, "symmetry": "B", "relative_intensity": null, "raman_active": false, "kinetic_energy": "Se 68%, La 28%"}, {"frequency_cm-1": 146, "symmetry": "E2", "relative_intensity": null, "raman_active": true, "kinetic_energy": "Se 74%, La 25%"}, {"frequency_cm-1": 148, "symmetry": "A (∥ c)", "relative_intensity": 2, "raman_active": true, "kinetic_energy": "La 52%, Se 47%"}, {"frequency_cm-1": 153, "symmetry": "B", "relative_intensity": null, "raman_active": false, "kinetic_energy": "Se 89%"}, {"frequency_cm-1": 158, "symmetry": "A (∥ c)", "relative_intensity": 1, "raman_active": true, "kinetic_energy": "Se 93%"}, {"frequency_cm-1": 160, "symmetry": "B", "relative_intensity": null, "raman_active": false, "kinetic_energy": "Se 89%"}, {"frequency_cm-1": 162, "symmetry": "E2", "relative_intensity": null, "raman_active": true, "kinetic_energy": "Se 86%"}, {"frequency_cm-1": 163, "symmetry": "E1 (⊥ c)", "relative_intensity": 100, "raman_active": true, "kinetic_energy": "Se 79%, La 18%"}, {"frequency_cm-1": 171, "symmetry": "E2", "relative_intensity": null, "raman_active": true, "kinetic_energy": "Se 86%"}, {"frequency_cm-1": 174, "symmetry": "E1 (⊥ c)", "relative_intensity": 16, "raman_active": true, "kinetic_energy": "Se 87%"}, {"frequency_cm-1": 178, "symmetry": "A (∥ c)", "relative_intensity": 20, "raman_active": true, "kinetic_energy": "Se 58%, La 36%"}, {"frequency_cm-1": 178, "symmetry": "B", "relative_intensity": null, "raman_active": false, "kinetic_energy": "Se 87%", "motion": "bends AlSe₄ groups"}, {"frequency_cm-1": 191, "symmetry": "A (∥ c)", "relative_intensity": 27, "raman_active": true, "kinetic_energy": "Mg 84%", "motion": "stretches Mg–Se"}, {"frequency_cm-1": 207, "symmetry": "B", "relative_intensity": null, "raman_active": false, "kinetic_energy": "Se 95%", "motion": "stretches Al–Se symmetrically"}, {"frequency_cm-1": 207, "symmetry": "A (∥ c)", "relative_intensity": 2, "raman_active": true, "kinetic_energy": "Se 94%", "motion": "stretches Al–Se symmetrically"}, {"frequency_cm-1": 211, "symmetry": "E2", "relative_intensity": null, "raman_active": true, "kinetic_energy": "Mg 92%", "motion": "stretches Mg–Se"}, {"frequency_cm-1": 266, "symmetry": "E1 (⊥ c)", "relative_intensity": 32, "raman_active": true, "kinetic_energy": "Mg 82%", "motion": "stretches Mg–Se"}, {"frequency_cm-1": 297, "symmetry": "B", "relative_intensity": null, "raman_active": false, "kinetic_energy": "Mg 95%", "motion": "stretches Mg–Se"}, {"frequency_cm-1": 345, "symmetry": "E1 (⊥ c)", "relative_intensity": 56, "raman_active": true, "kinetic_energy": "Al 81%, Se 19%", "motion": "stretches Al–Se antisymmetrically"}, {"frequency_cm-1": 356, "symmetry": "E2", "relative_intensity": null, "raman_active": true, "kinetic_energy": "Al 80%, Se 19%", "motion": "stretches Al–Se antisymmetrically"}, {"frequency_cm-1": 383, "symmetry": "A (∥ c)", "relative_intensity": 41, "raman_active": true, "kinetic_energy": "Al 84%, Se 16%", "motion": "stretches Al–Se antisymmetrically"}, {"frequency_cm-1": 389, "symmetry": "B", "relative_intensity": null, "raman_active": false, "kinetic_energy": "Al 85%", "motion": "stretches Al–Se antisymmetrically"}]}, "ground_state": {"method": "r²SCAN+rVV10", "program": "dft", "energy_above_hull_meV_per_atom": 0, "magnetic_order": "none"}, "notes_on_the_results": {"notes": ["The Born charges, as means over directions and each element's atoms, are 4.26 for La, 2.11 for Mg, 2.51 for Al and −2.48 for Se. A line's dipole needn't follow from the mean Born charges, since their principal values run from 3.55 to 5.13 for La and from −3.08 to −1.81 for Se."]}, "run_times": {"this_property": ["r²SCAN+rVV10 finite-difference Γ-point phonons with their ground state (24 atoms, 45 k-points): 11 min on 16 vCPUs (Intel Xeon).", "r²SCAN DFPT permittivity and Born charges with their ground state (24 atoms, 45 k-points, further k-points of its own for the field's response): 26 s on 16 vCPUs (AMD EPYC).", "Together these used 3.1 vCPU-hours."]}}